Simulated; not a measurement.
{"series": "Ordered monolayers: R–PO(OH)₂ → RPO₃H* + H*; bare hexagonal La₂O₃(0001); 2.99 molecules per nm²", "what_changes": "the tail", "about": "These values are gathered from the members' own records, and the series may have further members that aren't given here. A pair of members is compared in the methods that have both. The methods disagree on it if two put it in opposite orders, each by more than any stated margin, and it's otherwise too close to tell if one is within that margin. Signs are counted likewise. A percentage is null where the mean size is within the margin. Agreement between methods doesn't show that they're right.", "quantities": [{"quantity": "the energy of the equation, per molecule, in eV", "methods_and_checks": ["Plane-wave PAW DFT in VASP 6.6.1, at 0 K with no vibrations. rev-vdW-DF2 relaxed the structures, and r²SCAN+rVV10, optB88-vdW and BEEF-vdW are single points on those. These calculations missed our marks against measured monolayers, as their changes of work function are off by 69 to 87%, mostly too negative, and their energies are unchecked. A second, harder search of 55 random layers found a packing over 0.1 eV lower for 3 of them, by up to 0.3 eV (16%). It moved their changes of work function, which depend strongly on the packing, by about 0.14 eV (12%) on average, and by up to 1.6 eV."], "members": [{"member": "R = phenyl", "note": "Protons moved as it relaxed. In each cell the molecules have given 4 to the face, where by the equation they give 2. The values are of the relaxed structure. One of the face's La has moved by 1.3 Å under the layer, and the values include that change of the face.", "rev-vdW-DF2": -3.85, "r²SCAN+rVV10": -4.28, "optB88-vdW": -4.09, "BEEF-vdW": -3.3}, {"member": "R = octyl", "note": "Protons moved as it relaxed. In each cell the molecules have given 4 to the face, where by the equation they give 2. The values are of the relaxed structure. One of the face's La has moved by 1.2 Å under the layer, and the values include that change of the face.", "rev-vdW-DF2": -4.11, "r²SCAN+rVV10": -4.51, "optB88-vdW": -4.51, "BEEF-vdW": -3.57}, {"member": "R = 1H,1H,2H,2H-perfluorodecyl", "note": "Protons moved as it relaxed. In each cell the molecules have given 4 to the face, where by the equation they give 2. The values are of the relaxed structure. One of the face's La has moved by 1.2 Å under the layer, and the values include that change of the face.", "rev-vdW-DF2": -4.23, "r²SCAN+rVV10": -4.78, "optB88-vdW": -4.84, "BEEF-vdW": -3.95}, {"member": "R = dodecyl", "note": "Protons moved as it relaxed. In each cell the molecules have given 4 to the face, where by the equation they give 2. The values are of the relaxed structure. One of the face's La has moved by 1.2 Å under the layer, and the values include that change of the face.", "rev-vdW-DF2": -4.45, "r²SCAN+rVV10": -4.85, "optB88-vdW": -4.99, "BEEF-vdW": -3.83}, {"member": "R = octadecyl", "note": "Protons moved as it relaxed. In each cell the molecules have given 4 to the face, where by the equation they give 2. The values are of the relaxed structure. One of the face's La has moved by 1.2 Å under the layer, and the values include that change of the face.", "rev-vdW-DF2": -4.96, "r²SCAN+rVV10": -5.37, "optB88-vdW": -5.7, "BEEF-vdW": -4.23}], "agreement": {"margin": 0.1, "all methods": {"on_each_member's_sign": {"agree": 5, "disagree": 0}, "on_each_pair's_order": {"agree": 9, "disagree": 1}}, "r²SCAN+rVV10 against rev-vdW-DF2": {"on_each_member's_sign": {"agree": 5, "disagree": 0}, "on_each_pair's_order": {"agree": 9, "disagree": 0, "too_close_to_tell": 1}, "mean_difference": -0.438, "mean_absolute_difference_as_percent_of_the_mean_size": 10.1, "mean_absolute_difference_in_changes_between_members_as_percent_of_their_mean_size": 12.9}, "optB88-vdW against rev-vdW-DF2": {"on_each_member's_sign": {"agree": 5, "disagree": 0}, "on_each_pair's_order": {"agree": 10, "disagree": 0}, "mean_difference": -0.506, "mean_absolute_difference_as_percent_of_the_mean_size": 11.7, "mean_absolute_difference_in_changes_between_members_as_percent_of_their_mean_size": 47.3}, "BEEF-vdW against rev-vdW-DF2": {"on_each_member's_sign": {"agree": 5, "disagree": 0}, "on_each_pair's_order": {"agree": 9, "disagree": 1}, "mean_difference": 0.544, "mean_absolute_difference_as_percent_of_the_mean_size": 12.6, "mean_absolute_difference_in_changes_between_members_as_percent_of_their_mean_size": 38.3}}}, {"quantity": "the change of work function, in eV", "methods_and_checks": ["Plane-wave PAW DFT in VASP 6.6.1, at 0 K with no vibrations. rev-vdW-DF2 relaxed the structures, and r²SCAN+rVV10, optB88-vdW and BEEF-vdW are single points on those. These calculations missed our marks against measured monolayers, as their changes of work function are off by 69 to 87%, mostly too negative, and their energies are unchecked. A second, harder search of 55 random layers found a packing over 0.1 eV lower for 3 of them, by up to 0.3 eV (16%). It moved their changes of work function, which depend strongly on the packing, by about 0.14 eV (12%) on average, and by up to 1.6 eV."], "members": [{"member": "R = phenyl", "note": "Protons moved as it relaxed. In each cell the molecules have given 4 to the face, where by the equation they give 2. The values are of the relaxed structure. One of the face's La has moved by 1.3 Å under the layer, and the values include that change of the face.", "rev-vdW-DF2": -0.64, "r²SCAN+rVV10": -0.55, "optB88-vdW": -0.63, "BEEF-vdW": -0.5}, {"member": "R = octyl", "note": "Protons moved as it relaxed. In each cell the molecules have given 4 to the face, where by the equation they give 2. The values are of the relaxed structure. One of the face's La has moved by 1.2 Å under the layer, and the values include that change of the face.", "rev-vdW-DF2": -0.45, "r²SCAN+rVV10": -0.35, "optB88-vdW": -0.43, "BEEF-vdW": -0.32}, {"member": "R = 1H,1H,2H,2H-perfluorodecyl", "note": "Protons moved as it relaxed. In each cell the molecules have given 4 to the face, where by the equation they give 2. The values are of the relaxed structure. One of the face's La has moved by 1.2 Å under the layer, and the values include that change of the face.", "rev-vdW-DF2": 1.19, "r²SCAN+rVV10": 1.3, "optB88-vdW": 1.21, "BEEF-vdW": 1.33}, {"member": "R = dodecyl", "note": "Protons moved as it relaxed. In each cell the molecules have given 4 to the face, where by the equation they give 2. The values are of the relaxed structure. One of the face's La has moved by 1.2 Å under the layer, and the values include that change of the face.", "rev-vdW-DF2": -0.6, "r²SCAN+rVV10": -0.51, "optB88-vdW": -0.59, "BEEF-vdW": -0.48}, {"member": "R = octadecyl", "note": "Protons moved as it relaxed. In each cell the molecules have given 4 to the face, where by the equation they give 2. The values are of the relaxed structure. One of the face's La has moved by 1.2 Å under the layer, and the values include that change of the face.", "rev-vdW-DF2": -0.53, "r²SCAN+rVV10": -0.44, "optB88-vdW": -0.52, "BEEF-vdW": -0.4}], "agreement": {"margin": 0.3, "all methods": {"on_each_member's_sign": {"agree": 5, "disagree": 0}, "on_each_pair's_order": {"agree": 4, "disagree": 0, "too_close_to_tell": 6}}, "r²SCAN+rVV10 against rev-vdW-DF2": {"on_each_member's_sign": {"agree": 5, "disagree": 0}, "on_each_pair's_order": {"agree": 4, "disagree": 0, "too_close_to_tell": 6}, "mean_difference": 0.096, "mean_absolute_difference_as_percent_of_the_mean_size": 14.1, "mean_absolute_difference_in_changes_between_members_as_percent_of_their_mean_size": 1.3}, "optB88-vdW against rev-vdW-DF2": {"on_each_member's_sign": {"agree": 5, "disagree": 0}, "on_each_pair's_order": {"agree": 4, "disagree": 0, "too_close_to_tell": 6}, "mean_difference": 0.014, "mean_absolute_difference_as_percent_of_the_mean_size": 2.1, "mean_absolute_difference_in_changes_between_members_as_percent_of_their_mean_size": 0.8}, "BEEF-vdW against rev-vdW-DF2": {"on_each_member's_sign": {"agree": 5, "disagree": 0}, "on_each_pair's_order": {"agree": 4, "disagree": 0, "too_close_to_tell": 6}, "mean_difference": 0.132, "mean_absolute_difference_as_percent_of_the_mean_size": 19.4, "mean_absolute_difference_in_changes_between_members_as_percent_of_their_mean_size": 1.3}}}]}